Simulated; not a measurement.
{"formula": "CeBeH5", "space_group": "Imm2", "property": "magnetic ground state among collinear orders", "method": {"name": "r²SCAN", "program": "dft", "known_error": "On compounds of Ce, Yb and the actinides in our tests, it told rightly whether a magnet has a net moment or is an antiferromagnet in 29 of 41, and gave moments to 30 of 43 that have no magnetic order. Its competing phases and elements may have used any of our builds. Put on one zero, their energies agreed within 0.13 meV per atom in nine of ten, but about one magnetic run in fifty ended in another state."}, "notes": ["The moments are spins alone, and a site's is that within a sphere whose radius is about 0.4 of its atom's shortest bond.", "The polarisation is averaged over about 0.1 eV.", "r²SCAN leaves the 4f electron of trivalent Ce at the Fermi level, which can make an insulator a metal. A partly filled 4f shell has several states in r²SCAN, and a calculation can end in one that is up to 0.1 eV per atom above the lowest.", "r²SCAN can give a metal moments that are too large, or that the real one lacks, and can choose the wrong order.", "The moment on Ce is the spin alone, without the orbital moment, which opposes the spin and is usually larger."], "caution": "Some of these results are doubtful; see the notes after them.", "structure": {"cell": {"a": 4.664, "b": 6.418, "c": 3.823}, "sites": [["Ce", "2a", 0, 0, 0], ["Be", "2b", 0, 0.5, 0.0487], ["H", "2b", 0, 0.5, 0.4361], ["H", "8e", 0.2388, 0.3397, 0.9919]], "relaxed_in": "r²SCAN", "starting_structure": "a guess, made by putting other elements into another crystal's structure, and relaxing or resizing it with learned potentials"}, "values": {"magnetic_order": "ferromagnetic", "kind_of_order_is_decided_in_this_method": false, "net_moment_μB_per_formula_unit": 1.02, "magnetisation_T": 0.21, "site_moments_μB": {"Ce": 0.91}, "spin_polarisation_at_fermi_level_percent": 87, "list_of_orders": [{"order": "parallel spins", "energy_meV_per_magnetic_atom": 0}, {"order": "spins opposed in all of the Ce–Ce pairs at 3.82 Å, half at 4.40 Å and all at 6.42 Å", "energy_meV_per_magnetic_atom": 0.8}, {"order": "spins opposed in none of the Ce–Ce pairs at 3.82 Å and half at 4.40 Å", "energy_meV_per_magnetic_atom": 0.9}, {"order": "spins opposed in all of the Ce–Ce pairs at 3.82 Å, half at 4.40 Å and none at 6.42 Å", "energy_meV_per_magnetic_atom": 1.0}]}, "ground_state": {"method": "r²SCAN", "program": "dft", "energy_above_hull_meV_per_atom": 3}, "notes_on_the_results": {"notes": ["By their coarse meshes of k-points, the list's energies can be several meV off.", "The magnetic order is undecided, since the lowest states are too close to rank with confidence. One of them has opposed spins and no net moment, and the values are for another.", "This is the lowest state found from eight collinear starts. The list's distances and energies, per Ce, are from rougher runs with fewer k-points, on the structure relaxed from parallel spins. With the full k-points, and relaxed only where that promised a gain, the best other state of short period (spins opposed in none of the pairs at 3.82 Å and half at 4.40 Å) lies 1.5 meV per Ce higher. An order that turns over less often, as with two layers up and two down, or unevenly, as with one spin in four, lies closer to parallel spins, at +1.2 meV per Ce with the full k-points, but isn't counted as the best other state. At least one more order whose period is longer than the shortest in its direction lies closer too, and isn't counted either. The list leaves out further states, from +2.1 up."]}}